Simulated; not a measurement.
{"property": "how strain changes a point defect's energies", "host": "zinc-blende BN", "formula": "BN", "defect": "N on a site of B", "symbol": "N_B", "method": "Plane-wave PAW DFT, in a supercell of 256 sites with one k-point away from Γ, Gaussian smearing of 0.01 eV and no symmetry, at 0 K and without vibrations, dispersion or spin–orbit coupling. Each charge starts from its own lowest site, structure and spin, which a search of many sites, rebonded shapes and random moves had found in r²SCAN and HSE06, without strain. HSE06 relaxed the atoms to 0.005 eV/Å without strain, and to 0.01 at each strain of the series. DD-r²SCAN and r²SCAN each moved the atoms again, without strain. Each method has its own lattice and elastic constants, and its cutoff's middle is 510 eV in HSE06, 570 eV in DD-r²SCAN and 570 eV in r²SCAN. DD-r²SCAN is a dielectric-dependent global hybrid on r²SCAN, whose 22.4% of exact exchange is the inverse of r²SCAN's optical permittivity. G₀W₀ gives only the slope of the host's gap, on r²SCAN's orbitals and lattice and among 6×6×6 k-points. Each relaxed cell was searched for lower electronic states, with an open shell's net spin held. A strained one starts from the unstrained structure and magnetic order, so another form may come lower under strain. Dipoles come from the stress less the perfect supercell's, averaged over the defect's own symmetry. Charged formation energies have Kumagai and Oba's correction, with r²SCAN's static permittivity and its slope in the strain. Their dipoles take the band edge's own slope, in place of the program's estimated offset.", "known_error": "Against measurements, and as a share of their mean size, HSE06 missed the volumes of 12 dopants in Si, Ge, GaAs and diamond by 20% on average, the pressure shifts of 16 levels in Si, Ge, GaAs and InP by 19%, and the traceless dipoles of 6 defects in Si and diamond by 26%, with every clear sign right. Most of those levels' shifts are largely the band's own. No other host was checked, and so no oxide or nitride.", "definitions": "Strain and stress are positive in tension. The conventional cell's a lies along x and its b in the plane of x and y, and tensors are listed as xx, yy, zz, yz, xz and xy. The elastic dipole is minus the formation energy's slope in the strain, with the atoms' chemical potentials fixed. The relaxation volume is that energy's slope in the pressure, where 1 Å³ is 6.24 meV/GPa. It's the crystal's change of volume at a fixed number of sites. An atom's listed neighbours are only its nearest, and may leave out bonds that are over about a tenth longer. A charged defect's values depend on where its electrons go, and have the Fermi level tied to the valence band's top unless they name the conduction band. Where a strain splits either edge, dipoles and slopes take its mean, while the series takes the highest valence state and the lowest conduction one. Under biaxial strain the crystal is a film on the named plane with a free face, and under uniaxial stress a bar along the named direction with free sides, both by linear elasticity. Slopes are for the printed orientation under each equivalent plane or direction. The series takes at each sign the one that lowers the energy most, as if the defect could turn. Each charge is oriented and turned by itself, so the difference of two charges' printed slopes needn't be a level's.", "notes": ["By the search it can also take the charge -2 and -1, at which it wasn't strained."], "host_crystal": {"space_group": "F-43m", "a_b_c_Å": {"HSE06": [3.596, 3.596, 3.596], "DD-r²SCAN": [3.592, 3.592, 3.592], "r²SCAN": [3.61, 3.61, 3.61]}, "volume_per_atom_Å3": {"HSE06": 5.81, "DD-r²SCAN": 5.79, "r²SCAN": 5.88}, "bulk_modulus_GPa": {"HSE06": 404, "DD-r²SCAN": 411, "r²SCAN": 390}, "elastic_constants_in_HSE06_GPa": {"C11": 841, "C12": 186, "C44": 482}, "band_gap_eV": {"HSE06": 5.8, "DD-r²SCAN": 6.7, "r²SCAN": 5.0}, "gap_under_pressure_meV_per_GPa": {"HSE06": 3.3, "DD-r²SCAN": 3.8, "r²SCAN": 3.3, "G₀W₀": 5.0}, "dipole_to_add_per_unit_charge_for_the_conduction_band_in_HSE06_eV": [1.3, 1.3, 1.3, 0.0, 0.0, 0.0]}, "states": [{"charge": 2, "net_spin_μB": 0, "structure_in_HSE06": {"point_group_within_0.04_Å": "-43m", "in_words": "One N has 4 N at 1.50 Å, and lies on a site of B, which in the perfect crystal has 4 neighbours at a mean 1.56 Å.", "nearest_atoms_Å": ["N 0.00 0.00 0.00", "N -0.86 -0.86 -0.86", "N 0.86 0.86 -0.86", "N 0.86 -0.86 0.86", "N -0.86 0.86 0.86"]}, "Bader_charges_and_volumes_in_HSE06": "N +0.09 e and 5.3 Å³; the perfect host's B +2.24 e and 1.5 Å³; the perfect host's N -2.24 e and 10.1 Å³", "elastic_dipole_eV": {"HSE06": [-0.3, -0.3, -0.3, 0.0, 0.0, 0.0], "DD-r²SCAN": [-0.3, -0.3, -0.3, 0.0, 0.0, 0.0], "r²SCAN": [0.7, 0.7, 0.7, 0.0, 0.0, 0.0]}, "relaxation_volume_Å3": {"HSE06": -0.1, "DD-r²SCAN": -0.1, "r²SCAN": 0.3}, "relaxation_volume_with_the_Fermi_level_at_the_conduction_band_Å3": {"HSE06": 0.9, "DD-r²SCAN": 1.1, "r²SCAN": 1.3}, "slopes_of_the_formation_energy": {"meV_per_%_of_biaxial_strain": {"(0 0 1), (0 1 0), (1 0 0)": {"HSE06": 5, "DD-r²SCAN": 5, "r²SCAN": -11}}, "meV_per_%_of_strain_under_uniaxial_stress": {"[1 1 0], [1 -1 0], [1 0 -1], [0 1 1], [0 1 -1], [1 0 1]": {"HSE06": 2, "DD-r²SCAN": 3, "r²SCAN": -5}}}}, {"charge": 1, "net_spin_μB": 1, "structure_in_HSE06": {"point_group_within_0.04_Å": "3m", "in_words": "One N has 3 N at 1.45 Å, and lies 0.22 Å from a site of B, which in the perfect crystal has 4 neighbours at a mean 1.56 Å. The largest moments, in μB, are 0.48 on N and 0.28 on N.", "nearest_atoms_Å": ["N 0.00 0.00 0.00", "N -0.94 -0.78 -0.78", "N 0.78 0.94 -0.78", "N 0.78 -0.78 0.94", "N -1.16 1.16 1.16"]}, "Bader_charges_and_volumes_in_HSE06": "N -0.02 e and 5.9 Å³", "elastic_dipole_eV": {"HSE06": [3.4, 3.4, 3.4, 7.5, -7.5, -7.5], "DD-r²SCAN": [3.4, 3.4, 3.4, 7.7, -7.7, -7.7], "r²SCAN": [3.9, 3.9, 3.9, 7.5, -7.5, -7.5]}, "relaxation_volume_Å3": {"HSE06": 1.3, "DD-r²SCAN": 1.3, "r²SCAN": 1.6}, "relaxation_volume_with_the_Fermi_level_at_the_conduction_band_Å3": {"HSE06": 1.9, "DD-r²SCAN": 1.9, "r²SCAN": 2.1}, "slopes_of_the_formation_energy": {"meV_per_%_of_biaxial_strain": {"(0 0 1), (0 1 0), (1 0 0)": {"HSE06": -52, "DD-r²SCAN": -53, "r²SCAN": -62}}, "meV_per_%_of_strain_under_uniaxial_stress": {"[1 1 0], [0 1 -1], [1 0 1]": {"HSE06": 48, "DD-r²SCAN": 49, "r²SCAN": 44}, "[1 -1 0], [1 0 -1], [0 1 1]": {"HSE06": -101, "DD-r²SCAN": -103, "r²SCAN": -106}}}}, {"charge": 0, "net_spin_μB": 0, "structure_in_HSE06": {"point_group_within_0.04_Å": "3m", "in_words": "One N has 3 N at 1.43 Å, and lies 0.47 Å from a site of B, which in the perfect crystal has 4 neighbours at a mean 1.56 Å.", "nearest_atoms_Å": ["N 0.00 0.00 0.00", "N 0.65 -0.65 1.08", "N 0.65 1.08 -0.65", "N -1.08 -0.65 -0.65"]}, "Bader_charges_and_volumes_in_HSE06": "N -0.13 e and 5.9 Å³", "elastic_dipole_eV": {"HSE06": [4.4, 4.4, 4.4, 10.0, -10.0, -10.0], "DD-r²SCAN": [4.6, 4.6, 4.6, 10.3, -10.3, -10.3], "r²SCAN": [4.8, 4.8, 4.8, 10.0, -10.0, -10.0]}, "relaxation_volume_Å3": {"HSE06": 1.8, "DD-r²SCAN": 1.8, "r²SCAN": 2.0}, "slopes_of_the_formation_energy": {"meV_per_%_of_biaxial_strain": {"(0 0 1), (0 1 0), (1 0 0)": {"HSE06": -69, "DD-r²SCAN": -72, "r²SCAN": -76}}, "meV_per_%_of_strain_under_uniaxial_stress": {"[1 1 0], [0 1 -1], [1 0 1]": {"HSE06": 64, "DD-r²SCAN": 65, "r²SCAN": 61}, "[1 -1 0], [1 0 -1], [0 1 1]": {"HSE06": -134, "DD-r²SCAN": -138, "r²SCAN": -137}}}}], "levels": [{"transition": "(+2/+1)", "above_the_valence_band_eV": {"HSE06": 1.53, "DD-r²SCAN": 1.82, "r²SCAN": 0.85}, "growth_of_its_distance_from_the_valence_band_meV_per_GPa": {"HSE06": 9, "DD-r²SCAN": 9, "r²SCAN": 8}, "growth_of_its_distance_from_the_conduction_band_meV_per_GPa": {"HSE06": -6, "DD-r²SCAN": -5, "r²SCAN": -5}}, {"transition": "(+1/0)", "above_the_valence_band_eV": {"HSE06": 2.82, "DD-r²SCAN": 3.29, "r²SCAN": 2.37}, "growth_of_its_distance_from_the_valence_band_meV_per_GPa": {"HSE06": 3, "DD-r²SCAN": 3, "r²SCAN": 2}, "growth_of_its_distance_from_the_conduction_band_meV_per_GPa": {"HSE06": 1, "DD-r²SCAN": 1, "r²SCAN": 1}}], "agreement_of_the_methods": "Each of the defect's volumes and slopes has 3 methods. Of the 13 that aren't close to zero, they differ on the sign of 1 (the biaxial slope for the charge +2 on (0 0 1)), and their range is a median 11% of the largest size. They agree on the order of the charges' volumes.", "series_in_HSE06": {"hydrostatic_pressure": {"volume_change_%": [-1.5, 0.0, 1.5], "pressure_GPa": [6.24, 0.0, -5.89], "band_gap_eV": [5.824, 5.805, 5.784], "charge_+2": {"change_in_formation_energy_meV": [-3, 0, 1], "the_same_at_the_conduction_band_meV": [36, 0, -40], "mean_distance_from_N_to_its_4_nearest_N_Å": [1.488, 1.495, 1.503]}, "charge_+1": {"change_in_formation_energy_meV": [51, 0, -52], "the_same_at_the_conduction_band_meV": [70, 0, -72], "mean_distance_from_N_to_its_3_nearest_N_Å": [1.443, 1.45, 1.457]}, "charge_0": {"change_in_formation_energy_meV": [66, 0, -67], "mean_distance_from_N_to_its_3_nearest_N_Å": [1.42, 1.426, 1.432]}, "(+2/+1)_above_the_valence_band_eV": [1.586, 1.532, 1.48], "(+1/0)_above_the_valence_band_eV": [2.839, 2.824, 2.809]}, "biaxial_strain_on_(0 0 1)_unless_another_is_named": {"strain_%": [-2.0, -1.0, 0.0, 1.0, 2.0], "stress_GPa": [-20.32, -9.8, 0.0, 9.12, 17.6], "volume_change_per_unit_strain": 1.56, "band_gap_eV": [5.566, 5.687, 5.805, 5.522, 5.257], "rise_of_the_valence_top_beyond_its_mean_slope_meV": [110, 52, 0, 95, 186], "what_spin–orbit_coupling_would_add_to_that_rise_meV": [-1, -1, 0, -8, -7], "charge_+2": {"change_in_formation_energy_meV": [203, 99, 0, 188, 360], "the_same_at_the_conduction_band_meV": [-274, -136, 0, -377, -735], "mean_distance_from_N_to_its_4_nearest_N_Å": [1.48, 1.488, 1.495, 1.503, 1.51]}, "charge_+1": {"change_in_formation_energy_meV": [202, 102, 0, 38, 65], "the_same_at_the_conduction_band_meV": [-37, -16, 0, -244, -482], "mean_distance_from_N_to_its_3_nearest_N_Å": [1.436, 1.443, 1.45, 1.457, 1.464]}, "charge_0": {"change_in_formation_energy_meV": [120, 65, 0, -73, -156], "mean_distance_from_N_to_its_3_nearest_N_Å": [1.413, 1.42, 1.426, 1.432, 1.439]}, "(+2/+1)_above_the_valence_band_eV": [1.531, 1.535, 1.532, 1.382, 1.238], "(+1/0)_above_the_valence_band_eV": [2.743, 2.787, 2.824, 2.713, 2.603]}, "uniaxial_stress_along_[1 1 0]_unless_another_is_named": {"strain_%": [-1.0, 0.0, 1.0], "stress_GPa": [-9.84, 0.0, 9.25], "volume_change_per_unit_strain": 0.79, "band_gap_eV": [5.718, 5.805, 5.655], "rise_of_the_valence_top_beyond_its_mean_slope_meV": [53, 0, 47], "what_spin–orbit_coupling_would_add_to_that_rise_meV": [-7, 0, -7], "charge_+2": {"change_in_formation_energy_meV": [104, 0, 93], "the_same_at_the_conduction_band_meV": [-69, 0, -206], "mean_distance_from_N_to_its_4_nearest_N_Å": [1.491, 1.495, 1.499]}, "charge_+1": {"direction": ["[1 1 0]", null, "[1 -1 0]"], "change_in_formation_energy_meV": [4, 0, -57], "the_same_at_the_conduction_band_meV": [-82, 0, -206], "mean_distance_from_N_to_its_3_nearest_N_Å": [1.445, 1.45, 1.452]}, "charge_0": {"direction": ["[1 1 0]", null, "[1 -1 0]"], "change_in_formation_energy_meV": [-66, 0, -139], "mean_distance_from_N_to_its_3_nearest_N_Å": [1.421, 1.426, 1.428]}, "(+2/+1)_above_the_valence_band_eV": [1.433, 1.532, 1.383], "(+1/0)_above_the_valence_band_eV": [2.754, 2.824, 2.742]}}, "run_times": ["HSE06 relaxation and search for lower states of the perfect supercell, in the DFT code (256 atoms): 29 s on one H200.", "HSE06 relaxation and search for lower states, in the DFT code, 3 runs (256 atoms): 27 to 34 s each on one H200.", "HSE06 relaxations and searches for lower states under strain of the perfect supercell, in the DFT code (256 atoms): 44 s on one H100.", "HSE06 relaxations and searches for lower states under strain of the perfect supercell, in the DFT code, 3 runs (256 atoms): 42 to 103 s each on one H200.", "HSE06 relaxations and searches for lower states under strain, in the DFT code, 3 runs (256 atoms): 140 to 158 s each on one H200.", "DD-r²SCAN relaxation and search for lower states of the perfect supercell, in the DFT code (256 atoms): 29 s on one H200.", "DD-r²SCAN relaxation and search for lower states, in the DFT code, 3 runs (256 atoms): 29 to 31 s each on one H200.", "r²SCAN relaxation and search for lower states of the perfect supercell, in the DFT code (256 atoms): 100 s on 8 vCPUs (AMD EPYC).", "r²SCAN relaxation and search for lower states, in the DFT code, 3 runs (256 atoms): 96 to 230 s each on 8 vCPUs (AMD EPYC, Intel Xeon)."]}